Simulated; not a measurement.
{"formula": "Rb2Cu2MnS4", "space_group": "P4_2/mcm", "property": "band gap", "method": {"name": "HSE06, without phonons or spin–orbit coupling", "program": "dft", "known_error": "In our tests HSE06 and r²SCAN disagreed on which magnets are half-metals, as on Co₂MnSi and Co₂FeSi, and we have no test of one spin's gap against measurement."}, "notes": ["HSE06 exaggerates a metal's splitting of the spins, and can make a half-metal of one that really has no such gap, or no moments.", "The calculation keeps the crystal's symmetry, so it could miss a gap that needs orbitals or charges to order, or atoms to pair.", "The remaining notes are on the crystal's structure and ground state.", "r²SCAN can give a metal moments that are too large, or that the real one lacks, and can choose the wrong order."], "caution": "The crystal's structure or ground state is in some doubt; see the notes after the results.", "structure": {"cell": {"a": 5.569, "c": 13.078}, "sites": [["Rb", "4i", 0.2572, 0.2572, 0], ["Cu", "4e", 0, 0.5, 0.25], ["Mn", "2b", 0, 0, 0.25], ["S", "8o", 0.2385, 0.2385, 0.3445]], "relaxed_in": "r²SCAN", "starting_structure": "a guess, made by putting other elements into another crystal's structure, and relaxing or resizing it with learned potentials"}, "values": {"band_gap_eV": 0.0, "gap_of_one_spin_eV": 3.21}, "ground_state": {"method": "r²SCAN", "program": "dft", "energy_above_hull_meV_per_atom": 15, "band_gap_eV": 0.0, "magnetic_order": "ferromagnetic"}, "notes_on_the_results": {"notes": ["It is a half-metal in HSE06: the minority spin has a gap of 3.21 eV, with the Fermi level about 0.8 eV above the gap's lower edge.", "In r²SCAN it is a half-metal too.", "The remaining notes are on the crystal's structure and ground state.", "The Mn ions lie on a symmetry axis and, by a rough count from the net moment, may have their d level partly filled. Uniform strains that split it led to no clearly lower state, but no run started from a Jahn–Teller distortion that alternates from ion to ion. So r²SCAN could have missed a gap that needs such a distortion, or an order of the orbitals or charges."]}, "run_times": {"this_property": ["HSE06 single point with band energies (18 atoms, 36 k-points, bands at 3 k-points, spin-polarised): 2.0 min on 16 vCPUs (Intel Xeon).", "HSE06 single point with band energies (18 atoms, 36 k-points, bands at 3 k-points, spin-polarised): 49 s on 32 vCPUs (AMD EPYC).", "PBEsol+U single point, 2 runs (18 atoms, 8 k-points, spin-polarised): 7 to 12 s each on 4 vCPUs.", "PBEsol+U search for the lowest filling of the orbitals (18 atoms, 8 k-points, spin-polarised, light settings): 13 s on 4 vCPUs (Intel Xeon).", "Together these used 60 vCPU-minutes."]}}